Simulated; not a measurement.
{"what": "One Ar atom of 25 eV hits bare monoclinic HfO₂(-111), at 30° from the normal, as an ion from a plasma would", "aimed_at": "point 1 of an evenly scattered sequence, travelling at 198° from the x axis", "series": "Other records change one of the energy, the projectile, the angle, the aim and the surface.", "method": "Born–Oppenheimer dynamics on r²SCAN forces from plane-wave PAW DFT in VASP, at a cutoff of 400 eV, with the PAW files O_GW_new, Hf_sv_GW and Ar_GW, the Γ point, Gaussian smearing of 0.08 eV and no dipole correction. Our script moved the atoms by velocity Verlet, with a varying time step. The slab was relaxed in r²SCAN, to forces of 0.03 eV/Å, and starts at rest, with no thermal or zero-point motion. The Ar arrives as a neutral atom with 25 eV far from the surface, and stands for an ion that has been neutralised on its way in. The atoms at the slab's back are on weak springs, with friction and a mass of at least 16 daltons, so that they take up the shock as a deep solid would. Atoms over 4.6 Å to the side of the first contact have a weaker friction, which takes up what would have spread sideways, unless the projectile has touched them or they're off their sites. Spin-polarised states are tried as atoms come loose. They're also tried every 70 steps while a bond is broken. If a trial's state is lower, and the atom or group that gains the moment is loose, that gets the difference back as motion, having been pulled back by too high a state. Otherwise the difference is lost. Whatever comes clear of the slab is taken out of the cell, and its energy is corrected for the rest of its way by calculating it and the slab apart. The run ends 60 fs after the last atom had 1 eV or was on its way out, or at a limit of time or steps. It goes on for up to 510 fs after the hardest collision while a halogen, or a projectile heavier than He, is driven in and most of the energy is potential, since it may then rebound. If a bond has changed, an atom other than H is over 2 Å from its place, or the slab has gained or lost an atom, it's then relaxed with its back held, which is a sudden quench.", "surface": "The slab was cut from the bulk crystal, with 3 trilayers, of which the lowest is held. Its back is bare and relaxed. For this impact it was thickened by 3.2 Å of its crystal. The cell is Hf₄₈O₉₆, over 131 Å², and 12.0 Å thick. Here only 27 atoms count as its back, and the rest are free.", "known_errors": "This is one trajectory, and no yield or mean. The first collision changes smoothly with the aim and the energy, but what leaves and what damage stays can change wholly with a shift of a few tenths of an Å, as a real surface's vibrations would bring. The surface is undamaged, where one under a plasma is soon disordered. The electrons stay in their ground state, so an ion's neutralisation energy and any heating of the electrons are left out. Along the part of its path that lies no more than 1 Å outside the slab, Lindhard and Scharff's formula puts the projectile's loss to them at 1.0 eV (4% of its energy), which is only a rough guide for so slow an atom, and ignores the slab's gap, which should lessen it. The usual cells' sizes and frictions were tested with the learned potential NEP89 and a ZBL repulsion, on 780 impacts of Ar at 25 to 75 eV on 13 surfaces, against cells of about 800 to 1,500 atoms, which for the amorphous ones were wider but no deeper. The projectile's fate was the same in 97%, and the energy that it kept differed by a mean 0.4% of the impact's. Where either cell lost an atom off its top, both lost as many in about 70%. The counts of broken bonds differed by 28% of their mean. This sort of impact hasn't been checked against measurements.", "depths": "Depths count down from the host's top, which is the highest atom of its own elements in the slab at rest, outside any loose molecule, and are negative above that. Bonds are judged by distance.", "first_atoms_near_the_line_of_flight_in_r²SCAN": [{"atom": "Hf", "depth_Å": 1.18, "off_the_line_by_Å": 0.55, "bonded_to": "6 O", "its_shortest_bond_Å": 2.0, "Bader_charge_e": 2.62}, {"atom": "O", "depth_Å": 0.56, "off_the_line_by_Å": 1.68, "bonded_to": "3 Hf", "its_shortest_bond_Å": 2.11, "Bader_charge_e": -1.35}, {"atom": "O", "depth_Å": 1.97, "off_the_line_by_Å": 1.06, "bonded_to": "4 Hf", "its_shortest_bond_Å": 2.11, "Bader_charge_e": -1.35}, {"atom": "O", "depth_Å": 3.14, "off_the_line_by_Å": 1.47, "bonded_to": "3 Hf", "its_shortest_bond_Å": 2.0, "Bader_charge_e": -1.28}], "outcome_in_r²SCAN": "The Ar is reflected, and keeps 12.18 eV (48.7% of its energy). Nothing else leaves within 154 fs. No bond is left broken or new.", "the_trajectory_in_r²SCAN": {"fs": 154, "steps": 82, "the_projectile's_greatest_depth_Å": -0.23, "its_closest_approaches_Å": {"Hf": 1.6, "O": 2.03}, "what_came_clear": [{"what": "Ar", "through": "the top", "clear_after_fs": 81, "kinetic_energy_far_away_eV": 12.18, "degrees_from_the_normal": 24, "turned_by_degrees": 135, "cost_of_the_rest_of_its_way_when_taken_out_eV": 0.02}], "greatest_kinetic_energy_of_one_of_the_slab's_atoms_eV": {"O": {"in_the_trajectory": 0.83, "from_a_head-on_collision_of_two_free_atoms": 20.42}, "Hf": {"in_the_trajectory": 8.99, "from_a_head-on_collision_of_two_free_atoms": 14.94}}, "where_the_energy_is_at_the_end_eV": {"the_motion_of_all_that_left": 12.18, "the_motion_of_all_that_stayed": 4.71, "potential_energy": 7.7, "taken_up_by_friction": 0.58, "lost_by_the_total's_error": -0.17}, "some_steps": {"columns": ["fs", "the projectile's depth, Å", "its kinetic energy, eV", "its nearest atom, Å", "the slab's kinetic energy, eV", "the potential energy, eV"], "rows": [[1.2, -2.73, 25.04, "O 3.42", 0.0, -0.03], [7.1, -2.16, 25.04, "O 3.12", 0.0, -0.04], [13.0, -1.6, 24.94, "O 2.93", 0.0, 0.07], [18.9, -1.04, 24.06, "Hf 2.47", 0.02, 0.91], [24.9, -0.52, 17.52, "Hf 1.88", 0.25, 7.17], [30.2, -0.24, 3.42, "Hf 1.60", 2.68, 19.02], [37.0, -0.41, 8.34, "Hf 1.93", 9.59, 7.0], [45.6, -0.95, 11.7, "O 2.48", 9.44, 3.92], [54.2, -1.54, 12.02, "O 2.78", 7.64, 5.41], [62.7, -2.13, 12.15, "O 3.03", 6.39, 6.52], [71.1, -2.73, 12.19, "O 3.32", 5.79, 7.07], [79.6, -3.32, 12.2, "O 3.71", 5.49, 7.36], [121.5, null, null, null, 4.17, 8.51]]}}, "the_hardest_collision": {"about": "The step with the greatest force on the projectile, before anything had left. Its potential energy counts from the slab at rest and the projectile far away, and is a single point in each method on r²SCAN's structures.", "fs": 30.2, "depth_Å": -0.24, "nearest_atom": "Hf", "distance_Å": 1.6, "r²SCAN_force_eV_per_Å": 66.1, "the_projectile's_kinetic_energy_eV": 3.42, "potential_energy_eV": {"r²SCAN": 19.02, "r²SCAN+rVV10": 18.82, "PBEsol": 18.26, "RPBE": 19.84}, "the_methods'_spread": "1.58 eV, which is 6% of the impact's energy"}, "starting_structure": {"about": "36 atoms at and beneath the first contact, relaxed in r²SCAN. All places are in Cartesian Å, with x and y from the aim, and z from the host's top. The line of flight crosses x = y = 0 at z = 2.00.", "cell": [[11.87, 0.0, 0.0], [-4.945, 11.033, 0.0], [0.0, 0.0, 26.0]], "r²SCAN_gap_on_these_k-points_eV": 4.42, "atoms": ["O 0.83 2.14 0.00", "O 0.17 -5.21 0.00", "O -2.49 -2.45 -0.44", "O 3.78 1.22 -0.44", "O -1.83 4.90 -0.44", "O -1.90 1.15 -0.56", "O 3.71 -2.53 -0.56", "Hf -0.69 3.01 -0.90", "Hf -1.35 -4.34 -0.90", "Hf 4.92 -0.66 -0.90", "O -0.06 -2.66 -0.96", "O 0.60 4.69 -0.96", "O 0.72 -0.34 -1.17", "Hf -1.30 -0.92 -1.18", "Hf 1.92 1.33 -1.43", "Hf -4.34 -2.35 -1.43", "Hf 1.85 -2.13 -1.48", "Hf -3.76 1.55 -1.48", "O -3.33 -0.46 -1.97", "O 2.93 3.22 -1.97", "O 2.27 -4.14 -1.97", "O 3.08 -0.56 -2.18", "O -2.53 3.12 -2.18", "O 0.24 2.26 -2.50", "O -0.42 -5.10 -2.50", "O -1.24 -1.28 -3.14", "O 1.46 -2.20 -3.54", "O -4.14 1.48 -3.54", "O 2.26 1.37 -3.76", "Hf -2.99 -0.39 -4.08", "O -1.72 1.22 -4.22", "Hf 2.77 -0.61 -4.30", "Hf 0.22 1.81 -4.49", "Hf -0.30 -2.14 -4.77", "O 0.70 -0.19 -5.07", "O -1.97 -1.20 -5.65"]}, "run_times": ["r²SCAN relaxation in VASP (144 atoms): 2,528 s on 32 vCPUs (Intel Xeon).", "single points of a free atom or molecule in VASP, in several spin states (r²SCAN) (1 atoms): 32 s on 16 vCPUs (AMD EPYC).", "a leg of a r²SCAN trajectory in VASP, 2 runs (145 atoms): 3,829 to 7,331 s each on 32 vCPUs (Intel Xeon).", "single points in VASP (r²SCAN, r²SCAN+rVV10, PBEsol, RPBE), 2 runs (144 to 145 atoms): 462 to 798 s each on 32 vCPUs (AMD EPYC, Intel Xeon).", "single points of a free atom or molecule in VASP, in several spin states (r²SCAN, r²SCAN+rVV10, PBEsol, RPBE) (1 atoms): 54 s on 16 vCPUs (AMD EPYC).", "r²SCAN relaxation in VASP, after an impact (144 atoms): 2,317 s on 32 vCPUs (Intel Xeon).", "r²SCAN single point in VASP, with Bader's charges by critic2 (144 atoms): 340 s on 32 vCPUs (Intel Xeon)."]}